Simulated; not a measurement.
{"series": "Ideal strengths of fluorite-type CaF2", "what_changes": "the load", "about": "These values are gathered from the members' own records, and the series may have further members that aren't given here. A pair of members is compared in the methods that have both. The methods disagree on it if two put it in opposite orders, each by more than any stated margin, and it's otherwise too close to tell if one is within that margin. Signs are counted likewise. A percentage is null where the mean size is within the margin. Agreement between methods doesn't show that they're right.", "quantities": [{"quantity": "the peak stress, in GPa", "methods_and_checks": [{"for": ["tension along [1 0 0]", "tension along [1 1 0]", "tension along [1 1 1]"], "about": "The ideal strength is the first peak of the true stress against the engineering strain, along a path that keeps the cell's periodicity and the symmetry that the load leaves. It is an upper bound for a crystal with no defects, and real ones usually fail far below it. Each functional followed its own path in VASP 6.6.1 (a patched build), but any value of HSE06's is an estimate from a single point. On the cases calculated so far, the main method missed its check against published measurements, most of them taken from abstracts or at second hand: the limit in tension should be at least the strength of the best whiskers, nanowires and sheets, and was 2.4 times that at the median of 31 axes. But it was over 10% below in 5, mostly fcc metals along [1 1 0], whose measurements are themselves doubtful. Over all, the order was right in 84% of the pairs whose measurements differ by over 30%."}, {"for": ["shear on (0 0 1) along [1 0 0]", "shear on (0 0 1) along [1 1 0]", "shear on (1 1 1) along [1 1 -2]"], "about": "The ideal strength is the first peak of the true stress against the engineering strain, along a path that keeps the cell's periodicity and the symmetry that the load leaves. It is an upper bound for a crystal with no defects, and real ones usually fail far below it. Each functional followed its own path in VASP 6.6.1 (a patched build), but any value of HSE06's is an estimate from a single point. On the cases calculated so far, the main method missed its check against published measurements, most of them taken from abstracts or at second hand: a crystal's lowest limit in shear differed from the stress at an indenter's first pop-in by 38% (1.9 GPa) at the median of 22 crystals, and was the higher in 12, and the order was right in 83% of the pairs whose measurements differ by over 30%."}], "members": [{"member": "tension along [1 0 0]", "note": "In r²SCAN the path becomes unstable at about 10.3% strain and 14.1 GPa, which is 34% of its highest stress, by a soft phonon at q = (1, 0, 0). Beyond that the crystal would leave this path. It may fail there, or turn into a less symmetric form that carries more, which wasn't followed.", "r2SCAN": 41.4, "PBEsol": 40.0, "RPBE": 32.0, "HSE06": 40.5}, {"member": "tension along [1 1 0]", "note": "In r²SCAN the path becomes unstable at about 11.4% strain and 9.24 GPa, which is 72% of its highest stress, by a soft phonon at q = (1, 0, 0). Beyond that the crystal would leave this path. It may fail there, or turn into a less symmetric form that carries more, which wasn't followed.", "r2SCAN": 12.8, "PBEsol": 11.6, "RPBE": 7.3, "HSE06": 11.1}, {"member": "tension along [1 1 1]", "note": "In r²SCAN the path becomes unstable at about 11.2% strain and 6.36 GPa, which is 94% of its highest stress, by a soft phonon at q = (1, 0, 0). Beyond that the crystal would leave this path. It may fail there, or turn into a less symmetric form that carries more, which wasn't followed.", "r2SCAN": 6.77, "PBEsol": 5.86, "RPBE": 3.17, "HSE06": 5.56}, {"member": "shear on (0 0 1) along [1 0 0]", "note": "In r²SCAN the path becomes unstable at about 20.7% strain and 7.17 GPa, which is 64% of its highest stress, by a soft phonon at q = (0, 0, 1). Beyond that the crystal would leave this path. It may fail there, or turn into a less symmetric form that carries more, which wasn't followed.", "r2SCAN": 11.1, "PBEsol": 10.0, "RPBE": 6.37, "HSE06": 10.3}, {"member": "shear on (0 0 1) along [1 1 0]", "note": "In r²SCAN the path becomes unstable at about 17.6% strain and 5.37 GPa, which is 85% of its highest stress, by a soft phonon at q = (0, 0, 1). Beyond that the crystal would leave this path. It may fail there, or turn into a less symmetric form that carries more, which wasn't followed.", "r2SCAN": 6.32, "PBEsol": 5.54, "RPBE": 2.96, "HSE06": 5.5}, {"member": "shear on (1 1 1) along [1 1 -2]", "note": "In r²SCAN the path becomes unstable at about 16.3% strain and 7.79 GPa, which is 77% of its highest stress, by a soft phonon at q = (1, 0, 0). Beyond that the crystal would leave this path. It may fail there, or turn into a less symmetric form that carries more, which wasn't followed.", "r2SCAN": 10.1, "PBEsol": 8.73, "RPBE": 4.66, "HSE06": 8.92}], "agreement": {"margin": 0.2, "all methods": {"on_each_member's_sign": {"agree": 6, "disagree": 0}, "on_each_pair's_order": {"agree": 14, "disagree": 0, "too_close_to_tell": 1}}, "PBEsol against r2SCAN": {"on_each_member's_sign": {"agree": 6, "disagree": 0}, "on_each_pair's_order": {"agree": 15, "disagree": 0}, "mean_difference": -1.13, "mean_absolute_difference_as_percent_of_the_mean_size": 7.6, "mean_absolute_difference_in_changes_between_members_as_percent_of_their_mean_size": 2.4}, "RPBE against r2SCAN": {"on_each_member's_sign": {"agree": 6, "disagree": 0}, "on_each_pair's_order": {"agree": 15, "disagree": 0}, "mean_difference": -5.34, "mean_absolute_difference_as_percent_of_the_mean_size": 36.2, "mean_absolute_difference_in_changes_between_members_as_percent_of_their_mean_size": 18.8}, "HSE06 against r2SCAN": {"on_each_member's_sign": {"agree": 6, "disagree": 0}, "on_each_pair's_order": {"agree": 14, "disagree": 0, "too_close_to_tell": 1}, "mean_difference": -1.1, "mean_absolute_difference_as_percent_of_the_mean_size": 7.5, "mean_absolute_difference_in_changes_between_members_as_percent_of_their_mean_size": 3.1}}}, {"quantity": "the strain at the peak, in per cent", "methods_and_checks": [{"for": ["tension along [1 0 0]", "tension along [1 1 0]", "tension along [1 1 1]"], "about": "The ideal strength is the first peak of the true stress against the engineering strain, along a path that keeps the cell's periodicity and the symmetry that the load leaves. It is an upper bound for a crystal with no defects, and real ones usually fail far below it. Each functional followed its own path in VASP 6.6.1 (a patched build), but any value of HSE06's is an estimate from a single point. On the cases calculated so far, the main method missed its check against published measurements, most of them taken from abstracts or at second hand: the limit in tension should be at least the strength of the best whiskers, nanowires and sheets, and was 2.4 times that at the median of 31 axes. But it was over 10% below in 5, mostly fcc metals along [1 1 0], whose measurements are themselves doubtful. Over all, the order was right in 84% of the pairs whose measurements differ by over 30%."}, {"for": ["shear on (0 0 1) along [1 0 0]", "shear on (0 0 1) along [1 1 0]", "shear on (1 1 1) along [1 1 -2]"], "about": "The ideal strength is the first peak of the true stress against the engineering strain, along a path that keeps the cell's periodicity and the symmetry that the load leaves. It is an upper bound for a crystal with no defects, and real ones usually fail far below it. Each functional followed its own path in VASP 6.6.1 (a patched build), but any value of HSE06's is an estimate from a single point. On the cases calculated so far, the main method missed its check against published measurements, most of them taken from abstracts or at second hand: a crystal's lowest limit in shear differed from the stress at an indenter's first pop-in by 38% (1.9 GPa) at the median of 22 crystals, and was the higher in 12, and the order was right in 83% of the pairs whose measurements differ by over 30%."}], "members": [{"member": "tension along [1 0 0]", "note": "In r²SCAN the path becomes unstable at about 10.3% strain and 14.1 GPa, which is 34% of its highest stress, by a soft phonon at q = (1, 0, 0). Beyond that the crystal would leave this path. It may fail there, or turn into a less symmetric form that carries more, which wasn't followed.", "r2SCAN": 50.0, "PBEsol": 50.0, "RPBE": 50.0}, {"member": "tension along [1 1 0]", "note": "In r²SCAN the path becomes unstable at about 11.4% strain and 9.24 GPa, which is 72% of its highest stress, by a soft phonon at q = (1, 0, 0). Beyond that the crystal would leave this path. It may fail there, or turn into a less symmetric form that carries more, which wasn't followed.", "r2SCAN": 25.0, "PBEsol": 25.0, "RPBE": 25.0}, {"member": "tension along [1 1 1]", "note": "In r²SCAN the path becomes unstable at about 11.2% strain and 6.36 GPa, which is 94% of its highest stress, by a soft phonon at q = (1, 0, 0). Beyond that the crystal would leave this path. It may fail there, or turn into a less symmetric form that carries more, which wasn't followed.", "r2SCAN": 15.0, "PBEsol": 15.0, "RPBE": 11.5}, {"member": "shear on (0 0 1) along [1 0 0]", "note": "In r²SCAN the path becomes unstable at about 20.7% strain and 7.17 GPa, which is 64% of its highest stress, by a soft phonon at q = (0, 0, 1). Beyond that the crystal would leave this path. It may fail there, or turn into a less symmetric form that carries more, which wasn't followed.", "r2SCAN": 42.0, "PBEsol": 42.0, "RPBE": 42.0}, {"member": "shear on (0 0 1) along [1 1 0]", "note": "In r²SCAN the path becomes unstable at about 17.6% strain and 5.37 GPa, which is 85% of its highest stress, by a soft phonon at q = (0, 0, 1). Beyond that the crystal would leave this path. It may fail there, or turn into a less symmetric form that carries more, which wasn't followed.", "r2SCAN": 26.1, "PBEsol": 24.5, "RPBE": 19.6}, {"member": "shear on (1 1 1) along [1 1 -2]", "note": "In r²SCAN the path becomes unstable at about 16.3% strain and 7.79 GPa, which is 77% of its highest stress, by a soft phonon at q = (1, 0, 0). Beyond that the crystal would leave this path. It may fail there, or turn into a less symmetric form that carries more, which wasn't followed.", "r2SCAN": 24.5, "PBEsol": 23.2, "RPBE": 17.5}], "agreement": {"margin": 2.0, "all methods": {"on_each_member's_sign": {"agree": 6, "disagree": 0}, "on_each_pair's_order": {"agree": 12, "disagree": 0, "too_close_to_tell": 3}}, "PBEsol against r2SCAN": {"on_each_member's_sign": {"agree": 6, "disagree": 0}, "on_each_pair's_order": {"agree": 12, "disagree": 0, "too_close_to_tell": 3}, "mean_difference": -0.483, "mean_absolute_difference_as_percent_of_the_mean_size": 1.6, "mean_absolute_difference_in_changes_between_members_as_percent_of_their_mean_size": 5.2}, "RPBE against r2SCAN": {"on_each_member's_sign": {"agree": 6, "disagree": 0}, "on_each_pair's_order": {"agree": 12, "disagree": 0, "too_close_to_tell": 3}, "mean_difference": -2.83, "mean_absolute_difference_as_percent_of_the_mean_size": 9.3, "mean_absolute_difference_in_changes_between_members_as_percent_of_their_mean_size": 25.4}}}]}